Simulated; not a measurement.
{"subject": "Diffusion of O as an interstitial along the coincidence interface of tetragonal MoSi2(110) with TiN(001)", "series": ["Interstitials diffusing along the coincidence interface of tetragonal MoSi2(110) with TiN(001), in which the moving element changes", "Diffusion of O as an interstitial along interfaces of MoSi2 (C11b), in which the liner or cap changes"], "method": "Plane-wave PAW r²SCAN, at a cutoff of 540 eV, with no spin–orbit coupling, zero-point energy, tunnelling or entropy. The periodic cell has 204 sites and one defect, 9.0 Å from its images. Its size is fixed, as are the atoms at its second interface, 13.7 Å away through the MoSi2 and 9.2 Å on the other side. The perfect crystal's cell has 81 sites, and meshes that are about as dense. The perfect crystal's lowest form was also relaxed in r²SCAN in a cell of 432 sites. That changes its lowest energy by -0.08 eV in r²SCAN, -0.08 eV in PBEsol and -0.08 eV in RPBE, and the segregation energies count from there. The perfect crystal's barriers are still the smaller cell's. A learned potential proposed the defect's forms and the hops between them, some of several atoms at once, from 4.5 Å into the MoSi2, where heights are negative, to 1.0 Å beyond the interface. The guest wasn't tried on the sites of the TiN or inside that, where it may lie lower. An optimiser of ours then relaxed on r²SCAN's forces the forms that might be lowest, and the forms and saddles of the lowest routes, aiming at 0.03 eV/Å, on 4 k-points and with a Gaussian smearing of 0.25 eV. Those runs had no spin. Hops in which atoms pass from site to site in a ring round the cell, or that take an antisite about half its width from the rest of the defect, were left out. Each relaxed hop was traced from end to end, in steps that move no atom by more than about 1 Å, so a short one may have no points but its ends and its top. No frequencies were calculated. Each energy is a single point on 22 k-points, with a search for lower electronic states, extrapolated from a smearing of 0.15 eV. There the program solves a few k-points and interpolates to the rest, and the search's trials take a coarser mesh. The other methods are such single points on r²SCAN's deciding structures, on 22 k-points, scaled to their own volume of MoSi2: PBEsol (510 eV, lengths × 0.9978) and RPBE (510 eV, lengths × 1.0101). Lengths, charges and moments are r²SCAN's. A route is a chain of hops that carries O on without end, at least partly along the named direction, and its migration barrier is its highest point over that defect's lowest form. Each migration barrier counts from the lowest state in its own cell, so where the interface binds the mover it can have a higher one than the crystal and still carry more.", "known_errors": "In random cases without a gap, a second search, twice as hard and on another potential, changed the easiest direction's value by 0.03 eV on average (2% of the mean value), and by over 0.1 eV in 4 of 32, and the other direction's by 0.02 eV on average (1% of the mean value), and by over 0.1 eV in 3 of 32. In tests, mostly of metals' grain boundaries, a new search in a cell of about twice the area changed the easiest direction's value by 0.15 eV on average (8% of the mean value), and by over 0.1 eV in 7 of 12, and the other direction's by 0.13 eV on average (6% of the mean value), and by over 0.1 eV in 3 of 11. One ordered boundary or interface at 0 K isn't a real one, which is more disordered and has many routes. In MoSi2 and WSi2 a defect's energy can converge slowly with the cell's size. So a weak binding's sign may differ at a lower coverage. ", "lab_check": "This sort missed its lab check, of activation energies along wires' interfaces. Differences between liners or caps were off by 0.39 eV, or 128% of their measured size. Real liners and caps are often amorphous, and ours are crystals.", "clean_interface": {"method": "r²SCAN", "surface_cells_of_wire_and_partner": [6, 12], "angle_between_their_shortest_lattice_vectors_deg": 1.7, "wire_strain_percent": 0, "partner_principal_strains_percent": [2.7, -3.8], "wire_thickness_A": 13.7, "partner_thickness_A": 9.2, "wire_atoms_in_a_full_layer": 18, "wire_atoms_added_at_the_interface": 0, "wires_outer_layers": [{"atoms": 18, "spacing_from_the_partners_first_layer_A": 2.57}], "pairs_across_the_interface": {"Mo-N": {"shortest_A": 2.45, "within_2.7_A": {"pairs_per_nm2": 3.8, "mean_A": 2.54}}, "Mo-Ti": {"shortest_A": 2.78, "within_3.77_A": {"pairs_per_nm2": 16.9, "mean_A": 3.21}}, "Si-N": {"shortest_A": 2.71}, "Si-Ti": {"shortest_A": 2.65, "within_3.25_A": {"pairs_per_nm2": 18.8, "mean_A": 2.9}}}, "work_of_separation_J_m2": 1.18, "work_of_parting_one_layer_within_the_wire_J_m2": 3.23, "found_by": "learned potentials' searches over translations and the number of the wire's formula units, with the lowest forms relaxed in r²SCAN. The orientation and termination were chosen, and the interface was kept sharp."}, "in_the_perfect_crystal": [{"defect": "O as an interstitial", "searched": {"PET-MAD": {"starts": 34, "forms": 5, "paths": 188}, "r²SCAN": {"forms": 4, "paths": 18, "further_tops_looked_at": 24}}, "forms": [{"form": "A", "O": {"neighbours_A": {"Si": [1.79, 1.79], "Mo": [2.04, 2.04]}, "next_atom_beyond_those_A": 2.54, "Voronoi_volume_A3": 8.7, "Bader_charge_e": -1.67}, "over_the_lowest_form_eV": {"r²SCAN": 0.0}}, {"form": "B", "O": {"neighbours_A": {"Si": [1.6, 1.74], "Mo": [1.98]}, "next_atom_beyond_those_A": 2.5, "Voronoi_volume_A3": 9.4, "Bader_charge_e": -1.72}, "over_the_lowest_form_eV": {"r²SCAN": 0.14}}], "main_hops": [{"hop": 1, "between_forms": ["B", "B"], "atoms_that_move_A": [["O", 0.9]], "O_at_the_top": {"neighbours_A": {"Si": [1.62, 1.92, 1.95], "Mo": [1.99]}, "next_atom_beyond_those_A": 2.79, "Voronoi_volume_A3": 9.2, "Bader_charge_e": -1.74}, "top_over_its_two_ends_eV": {"r²SCAN": [0.05, 0.05]}, "top_over_the_lowest_form_eV": {"r²SCAN": 0.18}}, {"hop": 2, "between_forms": ["B", "A"], "atoms_that_move_A": [["O", 1.44]], "O_at_the_top": {"neighbours_A": {"Si": [1.83, 1.83, 1.88], "Mo": [2.02]}, "next_atom_beyond_those_A": 2.55, "Voronoi_volume_A3": 9.0, "Bader_charge_e": -1.74}, "top_over_its_two_ends_eV": {"r²SCAN": [0.72, 0.86]}, "top_over_the_lowest_form_eV": {"r²SCAN": 0.86}}], "lowest_route_in_any_direction": {"hops_in_a_repeat": 3, "repeat_A": 3.2, "highest_hop": 2, "migration_barrier_eV": {"r²SCAN": 0.86, "PBEsol": 0.87, "RPBE": 0.82}}}], "at_the_interface": [{"defect": "O as an interstitial", "searched": {"PET-MAD": {"starts": 199, "forms": 91, "paths": 521}, "r²SCAN": {"forms": 25, "paths": 17, "further_tops_looked_at": 39}}, "forms": [{"form": "A", "O": {"height_A": -0.59, "neighbours_A": {"Si": [1.74, 1.8]}, "next_atom_beyond_those_A": 2.12, "Voronoi_volume_A3": 10.3, "Bader_charge_e": -1.64}, "over_the_lowest_form_eV": {"r²SCAN": 0.0}}, {"form": "B", "O": {"height_A": -0.51, "neighbours_A": {"Si": [1.77, 1.82], "Ti": [2.04], "Mo": [2.05]}, "next_atom_beyond_those_A": 2.59, "Voronoi_volume_A3": 10.2, "Bader_charge_e": -1.62}, "atoms_between_sites": ["O", "Si"], "host_atoms_well_off_their_sites": 1, "over_the_lowest_form_eV": {"r²SCAN": 0.03}}, {"form": "C", "O": {"height_A": -0.48, "neighbours_A": {"Si": [1.79, 1.82], "Mo": [2.03], "Ti": [2.04]}, "next_atom_beyond_those_A": 2.58, "Voronoi_volume_A3": 10.6, "Bader_charge_e": -1.61}, "atoms_between_sites": ["O", "Si", "Si"], "host_atoms_well_off_their_sites": 2, "over_the_lowest_form_eV": {"r²SCAN": 0.03}}, {"form": "D", "O": {"height_A": -0.61, "neighbours_A": {"Si": [1.77, 1.82]}, "next_atom_beyond_those_A": 2.12, "Voronoi_volume_A3": 10.3, "Bader_charge_e": -1.63}, "over_the_lowest_form_eV": {"r²SCAN": 0.12}}, {"form": "E", "O": {"height_A": -0.42, "neighbours_A": {"Si": [1.78, 1.88], "Mo": [2.05], "Ti": [2.06]}, "next_atom_beyond_those_A": 2.47, "Voronoi_volume_A3": 9.9, "Bader_charge_e": -1.6}, "atoms_between_sites": ["O", "Si"], "host_atoms_well_off_their_sites": 1, "over_the_lowest_form_eV": {"r²SCAN": 0.12}}, {"form": "F", "O": {"height_A": -0.32, "neighbours_A": {"Si": [1.66], "Ti": [1.87], "Mo": [2.03]}, "next_atom_beyond_those_A": 2.5, "Voronoi_volume_A3": 10.2, "Bader_charge_e": -1.48}, "over_the_lowest_form_eV": {"r²SCAN": 0.13}}, {"form": "G", "O": {"height_A": -0.36, "neighbours_A": {"Si": [1.64], "Ti": [1.92]}, "next_atom_beyond_those_A": 2.13, "Voronoi_volume_A3": 10.5, "Bader_charge_e": -1.5}, "over_the_lowest_form_eV": {"r²SCAN": 0.61}}, {"form": "H", "O": {"height_A": -0.27, "neighbours_A": {"Si": [1.68]}, "next_atom_beyond_those_A": 2.03, "Voronoi_volume_A3": 9.7, "Bader_charge_e": -1.49}, "atoms_between_sites": ["O", "Si"], "host_atoms_well_off_their_sites": 1, "over_the_lowest_form_eV": {"r²SCAN": 0.61}}, {"form": "I", "O": {"height_A": -0.38, "neighbours_A": {"Si": [1.84, 1.88]}, "next_atom_beyond_those_A": 2.09, "Voronoi_volume_A3": 9.1, "Bader_charge_e": -1.6}, "over_the_lowest_form_eV": {"r²SCAN": 0.87}}], "main_hops": [{"hop": 1, "between_forms": ["E", "F"], "atoms_that_move_A": [["O", 1.76], ["Si", 1.01]], "O_at_the_top": {"height_A": -0.31, "neighbours_A": {"Si": [1.8, 1.8]}, "next_atom_beyond_those_A": 2.26, "Voronoi_volume_A3": 9.5, "Bader_charge_e": -1.65}, "top_over_its_two_ends_eV": {"r²SCAN": [0.7, 0.7]}, "top_over_the_lowest_form_eV": {"r²SCAN": 0.82}}, {"hop": 2, "between_forms": ["G", "I"], "atoms_that_move_A": [["O", 1.01]], "O_at_the_top": {"height_A": -0.38, "neighbours_A": {"Si": [1.84, 1.88]}, "next_atom_beyond_those_A": 2.09, "Voronoi_volume_A3": 9.1, "Bader_charge_e": -1.6}, "top": "Its higher end, as no barrier was found between the two.", "top_over_its_two_ends_eV": {"r²SCAN": [0.26, 0.0]}, "top_over_the_lowest_form_eV": {"r²SCAN": 0.87}}, {"hop": 3, "between_forms": ["D", "I"], "atoms_that_move_A": [["O", 1.82]], "O_at_the_top": {"height_A": -0.38, "neighbours_A": {"Si": [1.84, 1.88]}, "next_atom_beyond_those_A": 2.09, "Voronoi_volume_A3": 9.1, "Bader_charge_e": -1.6}, "top": "Its higher end, as no barrier was found between the two.", "top_over_its_two_ends_eV": {"r²SCAN": [0.74, 0.0]}, "top_over_the_lowest_form_eV": {"r²SCAN": 0.87}}, {"hop": 4, "between_forms": ["H", "B"], "atoms_that_move_A": [["O", 1.22]], "O_at_the_top": {"height_A": -0.29, "neighbours_A": {"Si": [1.66], "Ti": [1.94], "Mo": [1.99]}, "next_atom_beyond_those_A": 2.39, "Voronoi_volume_A3": 10.2, "Bader_charge_e": -1.49}, "top_over_its_two_ends_eV": {"r²SCAN": [0.28, 0.86]}, "top_over_the_lowest_form_eV": {"r²SCAN": 0.89}}], "lowest_route_along_[-111]": {"hops_in_a_repeat": 16, "repeat_A": {"[-111]": 6.74, "the normal to [-111]": 11.76}, "highest_hop": 4, "migration_barrier_eV": {"r²SCAN": 0.89, "PBEsol": 0.92, "RPBE": 0.82}}, "lowest_route_along_the_normal_to_[-111]": {"hops_in_a_repeat": 16, "repeat_A": {"[-111]": 6.74, "the normal to [-111]": 11.76}, "highest_hop": 4, "migration_barrier_eV": {"r²SCAN": 0.89, "PBEsol": 0.92, "RPBE": 0.82}}}], "result": {"in the perfect crystal": {"migration_barrier_eV": {"r²SCAN": 0.86, "PBEsol": 0.87, "RPBE": 0.82}}, "along [-111]": {"migration_barrier_eV": {"r²SCAN": 0.89, "PBEsol": 0.92, "RPBE": 0.82}}, "along the normal to [-111]": {"migration_barrier_eV": {"r²SCAN": 0.89, "PBEsol": 0.92, "RPBE": 0.82}}, "segregation_energy_eV_negative_if_bound": {"r²SCAN": -3.51, "PBEsol": -3.16, "RPBE": -3.12}, "easiest_top_over_the_lowest_state_in_the_perfect_crystal_eV": {"r²SCAN": -2.62, "PBEsol": -2.24, "RPBE": -2.3}, "easiest_direction_less_the_perfect_crystal_eV": {"r²SCAN": 0.03, "PBEsol": 0.05, "RPBE": 0.0}, "agreement": "In r²SCAN, PBEsol and RPBE the difference is within 0.05 eV of zero.", "with_the_segregation_energy_counted": {"about": "That difference plus the segregation energy is the change in the activation energy of the flux that this defect carries, while it's dilute and in equilibrium with the perfect crystal. A strongly bound one soon fills its sites, and then gains less. Another defect may carry more.", "easiest_direction_less_the_perfect_crystal_eV": {"r²SCAN": -3.47, "PBEsol": -3.11, "RPBE": -3.12}, "agreement": "The methods agree on the sign. In r²SCAN, PBEsol and RPBE that flux has a lower activation energy along the interface. They span 0.36 eV, or 10% of the largest."}, "log10_rates": {"about": "The common logarithm of (kT/h) exp(−E/kT), per second, with that migration barrier as E. The prefactor is assumed, and entropies and correlation are left out, so it may be off by a few powers of ten. It's for a defect that is already there.", "at_100_C": {"easiest direction": {"r²SCAN": 0.9, "PBEsol": 0.5, "RPBE": 1.8, "spread": 1.3}, "perfect crystal": {"r²SCAN": 1.3, "PBEsol": 1.1, "RPBE": 1.8, "spread": 0.7}}, "at_400_C": {"easiest direction": {"r²SCAN": 6.5, "PBEsol": 6.3, "RPBE": 7.0, "spread": 0.7}, "perfect crystal": {"r²SCAN": 6.7, "PBEsol": 6.6, "RPBE": 7.0, "spread": 0.4}}}}, "structures": {"of": "O as an interstitial, at the interface, relaxed in r²SCAN", "cell_A": [[9.0347, 0.0, 0.0], [-2.2909, 11.755, 0.0], [0.0, 0.0, 22.8702]], "interface_at_z_A": 11.44, "symbols": "Mo Si Si Mo Si Si Mo Si Si Mo Si Si Mo Si Si Mo Si Si Ti N Ti N Ti N Ti N Ti N Ti N Ti N Ti N Ti N Ti N Ti N Ti N Mo Si Si Mo Si Si Mo Si Si Mo Si Si Mo Si Si Mo Si Si Mo Si Si Mo Si Si Mo Si Si Mo Si Si Mo Si Si Mo Si Si Mo Si Si Mo Si Si Mo Si Si Mo Si Si Mo Si Si Mo Si Si Mo Si Si Mo Si Si Mo Si Si Mo Si Si Mo Si Si Mo Si Si Mo Si Si Mo Si Si Mo Si Si Mo Si Si Mo Si Si Mo Si Si Ti N Ti N Ti N Ti N Ti N Ti N Ti N Ti N Ti N Ti N Ti N Ti N Ti N Ti N Ti N Ti N Ti N Ti N Ti N Ti N Ti N Ti N Ti N Ti N Ti N Ti N Ti N Ti N Ti N Ti N Ti N Ti N Ti N Ti N Ti N Ti N O", "lowest_form_A": [[-1.86, 11.31, 21.63], [2.81, 0.73, 21.7], [0.38, 2.22, 21.7], [2.78, 11.27, 21.72], [7.23, 0.85, 21.84], [4.99, 2.1, 21.84], [2.75, 3.39, 21.63], [4.94, 4.86, 21.77], [2.68, 6.05, 21.71], [0.45, 7.35, 21.88], [2.72, 8.62, 21.72], [0.43, 9.92, 21.66], [7.16, 3.44, 21.72], [0.46, 4.78, 21.66], [7.21, 6.08, 21.72], [4.96, 7.35, 21.97], [7.25, 8.65, 21.71], [4.99, 9.84, 21.77], [1.74, 4.43, 19.09], [0.23, 2.97, 19.02], [1.59, 1.47, 19.49], [-2.27, 11.72, 19.24], [-0.84, 10.27, 19.09], [6.53, 8.81, 19.05], [-1.04, 7.37, 19.09], [6.38, 5.88, 19.01], [7.87, 4.49, 19.14], [6.28, 2.97, 19.23], [7.77, 1.58, 19.3], [3.65, 11.73, 19.23], [5.1, 10.34, 19.16], [3.55, 8.82, 19.01], [4.96, 7.35, 19.36], [3.4, 5.89, 19.05], [4.83, 4.37, 19.16], [3.17, 2.99, 19.24], [4.45, 1.37, 19.3], [0.66, 11.74, 19.02], [2.06, 10.21, 19.14], [0.54, 8.8, 19.04], [1.94, 7.34, 19.09], [0.35, 5.9, 19.04], [-0.69, 9.36, 1.12], [1.58, 10.62, 1.07], [1.57, 0.18, 1.06], [3.82, 9.35, 1.15], [6.1, 10.64, 1.07], [6.09, 0.16, 1.12], [3.82, 1.47, 1.09], [6.1, 2.82, 1.12], [3.8, 4.09, 1.06], [1.56, 5.38, 1.12], [3.8, 6.72, 1.16], [1.56, 8.02, 1.11], [8.37, 1.5, 1.09], [1.59, 2.8, 1.06], [-0.71, 4.11, 1.06], [6.09, 5.38, 1.15], [-0.69, 6.72, 1.11], [6.1, 8.02, 1.16], [0.42, 7.38, 3.38], [2.69, 8.69, 3.37], [0.41, 9.99, 3.36], [4.94, 7.38, 3.39], [7.22, 8.7, 3.37], [4.93, 9.99, 3.36], [2.66, 11.31, 3.37], [7.23, 0.86, 3.36], [4.94, 2.14, 3.36], [2.69, 3.45, 3.36], [4.95, 4.77, 3.36], [2.66, 6.06, 3.37], [-1.85, 11.31, 3.36], [2.71, 0.85, 3.36], [0.43, 2.15, 3.36], [7.21, 3.45, 3.36], [0.44, 4.77, 3.35], [7.19, 6.07, 3.37], [1.54, 5.42, 5.62], [3.81, 6.75, 5.62], [1.52, 8.04, 5.63], [6.06, 5.43, 5.62], [-0.71, 6.75, 5.63], [6.05, 8.04, 5.62], [3.79, 9.36, 5.63], [6.07, 10.67, 5.62], [6.07, 0.2, 5.61], [3.81, 1.52, 5.63], [6.08, 2.83, 5.61], [3.79, 4.11, 5.61], [-0.73, 9.37, 5.64], [1.54, 10.66, 5.62], [1.55, 0.21, 5.62], [8.34, 1.51, 5.63], [1.56, 2.82, 5.61], [-0.72, 4.12, 5.6], [2.67, 3.46, 7.89], [4.93, 4.81, 7.84], [2.61, 6.07, 7.86], [7.2, 3.46, 7.85], [0.39, 4.8, 7.88], [7.17, 6.1, 7.88], [4.92, 7.4, 7.86], [7.19, 8.73, 7.94], [4.92, 10.0, 7.86], [2.64, 11.34, 7.87], [7.22, 0.89, 7.88], [4.92, 2.15, 7.86], [0.38, 7.43, 7.88], [2.64, 8.73, 7.88], [0.37, 10.01, 7.92], [-1.85, 11.35, 7.91], [2.7, 0.87, 7.91], [0.4, 2.18, 7.92], [3.86, 1.52, 10.18], [6.06, 2.88, 10.02], [3.88, 3.99, 9.99], [8.26, 1.55, 10.22], [1.58, 2.83, 10.17], [-0.79, 4.21, 10.13], [6.05, 5.41, 10.0], [-0.76, 6.74, 10.2], [6.06, 8.01, 10.16], [3.8, 9.38, 10.0], [6.03, 10.68, 10.09], [6.09, 0.17, 10.03], [1.4, 5.46, 10.03], [3.55, 7.0, 9.9], [1.4, 8.05, 10.24], [-0.74, 9.45, 10.22], [1.59, 10.62, 10.1], [1.51, 0.32, 10.17], [6.55, 8.84, 12.77], [4.97, 7.31, 12.85], [6.45, 5.95, 12.81], [4.82, 4.36, 12.9], [6.37, 3.06, 12.63], [4.54, 1.41, 12.6], [3.58, 11.62, 12.67], [2.09, 10.24, 12.81], [3.54, 8.7, 12.78], [2.01, 7.32, 12.83], [3.43, 5.84, 12.91], [1.87, 4.45, 12.83], [3.16, 2.88, 12.78], [1.61, 1.46, 12.84], [0.62, 11.67, 12.4], [-0.88, 10.18, 12.69], [0.56, 8.78, 12.85], [-1.05, 7.32, 12.84], [0.41, 5.87, 12.8], [7.87, 4.43, 12.8], [0.28, 3.01, 12.48], [7.71, 1.51, 12.6], [0.07, 0.0, 12.58], [5.16, 10.29, 12.81], [5.01, 7.36, 14.9], [3.4, 5.84, 14.92], [4.85, 4.36, 14.91], [3.21, 2.91, 14.88], [4.62, 1.44, 14.84], [3.0, -0.01, 14.85], [2.15, 10.31, 14.86], [0.55, 8.81, 14.87], [1.97, 7.34, 14.93], [0.38, 5.86, 14.87], [1.78, 4.36, 14.92], [0.2, 2.92, 14.84], [1.6, 1.44, 14.82], [9.04, -0.01, 14.83], [-0.88, 10.29, 14.89], [6.57, 8.83, 14.85], [-1.05, 7.32, 14.91], [6.41, 5.85, 14.88], [7.82, 4.38, 14.87], [6.23, 2.9, 14.85], [7.64, 1.46, 14.81], [6.03, 0.01, 14.84], [5.13, 10.31, 14.86], [3.56, 8.82, 14.86], [3.44, 5.89, 17.01], [1.79, 4.39, 17.03], [3.19, 2.9, 17.01], [1.6, 1.46, 17.02], [3.02, 0.04, 17.02], [-0.88, 10.29, 17.0], [0.54, 8.82, 16.96], [-1.05, 7.35, 17.02], [0.37, 5.86, 16.98], [7.82, 4.39, 17.03], [0.18, 2.88, 17.02], [7.63, 1.46, 17.05], [9.04, 0.02, 17.02], [5.15, 10.31, 17.05], [6.52, 8.8, 17.01], [4.97, 7.34, 17.04], [6.38, 5.89, 17.0], [4.8, 4.38, 17.07], [6.22, 2.9, 17.06], [4.61, 1.47, 17.07], [6.02, 0.02, 17.02], [2.13, 10.29, 17.03], [3.58, 8.81, 17.0], [1.96, 7.34, 17.03], [3.84, 5.57, 10.85]], "top_of_the_easiest_route_A": [[-1.86, 11.31, 21.63], [2.81, 0.73, 21.7], [0.38, 2.22, 21.7], [2.78, 11.27, 21.72], [7.23, 0.85, 21.84], [4.99, 2.1, 21.84], [2.75, 3.39, 21.63], [4.94, 4.86, 21.77], [2.68, 6.05, 21.71], [0.45, 7.35, 21.88], [2.72, 8.62, 21.72], [0.43, 9.92, 21.66], [7.16, 3.44, 21.72], [0.46, 4.78, 21.66], [7.21, 6.08, 21.72], [4.96, 7.35, 21.97], [7.25, 8.65, 21.71], [4.99, 9.84, 21.77], [1.74, 4.43, 19.09], [0.23, 2.97, 19.02], [1.59, 1.47, 19.49], [-2.27, 11.72, 19.24], [-0.84, 10.27, 19.09], [6.53, 8.81, 19.05], [-1.04, 7.37, 19.09], [6.38, 5.88, 19.01], [7.87, 4.49, 19.14], [6.28, 2.97, 19.23], [7.77, 1.58, 19.3], [3.65, 11.73, 19.23], [5.1, 10.34, 19.16], [3.55, 8.82, 19.01], [4.96, 7.35, 19.36], [3.4, 5.89, 19.05], [4.83, 4.37, 19.16], [3.17, 2.99, 19.24], [4.45, 1.37, 19.3], [0.66, 11.74, 19.02], [2.06, 10.21, 19.14], [0.54, 8.8, 19.04], [1.94, 7.34, 19.09], [0.35, 5.9, 19.04], [-0.69, 9.38, 1.11], [1.58, 10.65, 1.07], [1.58, 0.21, 1.06], [3.82, 9.38, 1.15], [6.11, 10.67, 1.07], [6.1, 0.19, 1.12], [3.83, 1.5, 1.09], [6.11, 2.85, 1.12], [3.81, 4.11, 1.07], [1.57, 5.4, 1.12], [3.81, 6.74, 1.16], [1.56, 8.05, 1.11], [8.37, 1.53, 1.09], [1.6, 2.83, 1.06], [-0.7, 4.14, 1.07], [6.1, 5.4, 1.15], [-0.68, 6.74, 1.11], [6.11, 8.05, 1.15], [0.44, 7.43, 3.37], [2.7, 8.75, 3.37], [0.42, 10.04, 3.36], [4.96, 7.44, 3.38], [7.23, 8.75, 3.37], [4.94, 10.04, 3.36], [2.68, 11.36, 3.36], [7.25, 0.92, 3.37], [4.95, 2.2, 3.37], [2.7, 3.5, 3.36], [4.97, 4.82, 3.36], [2.68, 6.11, 3.37], [-1.83, 11.36, 3.35], [2.72, 0.9, 3.37], [0.44, 2.21, 3.37], [7.23, 3.5, 3.36], [0.45, 4.82, 3.36], [7.2, 6.12, 3.37], [1.56, 5.51, 5.62], [3.84, 6.83, 5.61], [1.55, 8.12, 5.6], [6.09, 5.51, 5.6], [-0.69, 6.83, 5.62], [6.07, 8.12, 5.62], [3.81, 9.45, 5.6], [6.08, 10.75, 5.61], [6.09, 0.28, 5.61], [3.83, 1.59, 5.62], [6.1, 2.91, 5.64], [3.81, 4.19, 5.6], [-0.71, 9.45, 5.62], [1.56, 10.74, 5.61], [1.57, 0.29, 5.62], [8.36, 1.59, 5.63], [1.58, 2.9, 5.64], [-0.7, 4.2, 5.61], [2.71, 3.55, 7.88], [4.94, 4.9, 7.84], [2.7, 6.21, 7.83], [7.2, 3.56, 7.85], [0.45, 4.9, 7.88], [7.21, 6.16, 7.85], [4.95, 7.53, 7.82], [7.2, 8.83, 7.92], [4.93, 10.1, 7.85], [2.65, 11.44, 7.86], [7.24, 1.0, 7.89], [4.93, 2.26, 7.86], [0.42, 7.56, 7.84], [2.69, 8.81, 7.87], [0.39, 10.12, 7.89], [-1.84, 11.44, 7.91], [2.71, 0.98, 7.91], [0.4, 2.32, 7.97], [3.9, 1.59, 10.2], [5.98, 3.03, 9.99], [3.78, 4.3, 10.15], [8.26, 1.67, 10.25], [1.65, 2.9, 10.18], [-1.32, 4.21, 11.01], [6.04, 5.62, 9.96], [-0.81, 7.04, 9.98], [5.99, 8.16, 10.17], [3.8, 9.49, 9.99], [6.02, 10.8, 10.06], [6.1, 0.26, 10.01], [1.63, 5.59, 9.96], [3.79, 6.91, 10.1], [1.52, 8.15, 10.16], [-0.74, 9.59, 10.25], [1.6, 10.73, 10.09], [1.51, 0.42, 10.17], [6.55, 8.78, 12.75], [4.97, 7.28, 12.88], [6.37, 5.86, 12.74], [4.77, 4.27, 12.87], [6.09, 2.72, 12.79], [4.53, 1.37, 12.64], [3.62, 11.55, 12.68], [2.08, 10.2, 12.82], [3.51, 8.66, 12.74], [2.0, 7.28, 12.84], [3.41, 5.77, 12.63], [1.81, 4.35, 12.96], [3.13, 2.91, 12.65], [1.58, 1.41, 12.86], [0.64, 11.67, 12.45], [-0.89, 10.13, 12.65], [0.57, 8.74, 12.81], [-1.07, 7.22, 12.83], [0.49, 5.88, 12.82], [7.67, 4.24, 12.85], [0.26, 2.88, 12.78], [7.64, 1.4, 12.66], [0.07, -0.05, 12.52], [5.15, 10.24, 12.8], [4.98, 7.29, 14.88], [3.38, 5.82, 14.88], [4.78, 4.35, 14.9], [3.18, 2.86, 14.9], [4.57, 1.39, 14.91], [2.99, -0.06, 14.84], [2.14, 10.26, 14.86], [0.53, 8.77, 14.85], [1.99, 7.3, 14.92], [0.36, 5.82, 14.87], [1.79, 4.34, 14.94], [0.17, 2.87, 14.86], [1.58, 1.4, 14.87], [9.03, -0.06, 14.84], [-0.89, 10.26, 14.89], [6.56, 8.78, 14.84], [-1.07, 7.28, 14.9], [6.36, 5.81, 14.86], [7.74, 4.32, 14.89], [6.18, 2.85, 14.89], [7.6, 1.37, 14.84], [6.0, -0.05, 14.86], [5.12, 10.25, 14.87], [3.55, 8.78, 14.85], [3.42, 5.88, 17.04], [1.79, 4.38, 17.04], [3.18, 2.89, 17.07], [1.59, 1.44, 17.04], [3.0, 0.01, 17.01], [-0.89, 10.27, 17.0], [0.54, 8.8, 16.96], [-1.06, 7.33, 17.02], [0.36, 5.85, 16.98], [7.8, 4.38, 17.03], [0.16, 2.88, 17.0], [7.61, 1.43, 17.07], [9.02, -0.01, 17.05], [5.14, 10.28, 17.05], [6.52, 8.78, 17.0], [4.96, 7.32, 17.03], [6.37, 5.86, 17.01], [4.79, 4.36, 17.07], [6.21, 2.88, 17.05], [4.6, 1.44, 17.08], [6.0, -0.02, 17.04], [2.12, 10.27, 17.03], [3.56, 8.78, 17.0], [1.96, 7.32, 17.02], [9.18, 4.96, 11.14]]}, "run_times": ["search for forms and paths on the learned potential PET-MAD, 2 runs (82 to 205 atoms): 64 to 4,646 s each on 16 vCPUs (AMD EPYC, Intel Xeon).", "r²SCAN relaxations of forms, paths and saddles in the DFT code, 17 runs (205 atoms): 18 to 304 s each on one H100.", "force constants on the learned potential PET-MAD, from which DFT's optimiser starts, 12 runs (205 atoms): 85 to 432 s each on 8 vCPUs (AMD EPYC, Intel Xeon).", "search for forms and paths on the learned potential PET-MAD, 44 runs (82 to 205 atoms): 1 to 3,421 s each on 8 vCPUs (AMD EPYC, AMD EPYC 9755, Intel Xeon).", "r²SCAN single point, with a search for lower electronic states, in the DFT code, 15 runs (205 to 433 atoms): 57 to 83 s each on one H100.", "PBEsol stresses of the perfect crystal, for its lattice, in the DFT code (3 atoms): 20 s on 16 vCPUs (AMD EPYC).", "PBEsol single point, with a search for lower electronic states, in the DFT code, 7 runs (204 to 433 atoms): 28 to 53 s each on one H100.", "RPBE stresses of the perfect crystal, for its lattice, in the DFT code (3 atoms): 19 s on 16 vCPUs (AMD EPYC).", "RPBE single point, with a search for lower electronic states, in the DFT code, 7 runs (204 to 433 atoms): 30 to 47 s each on one H100.", "r²SCAN single point, with a search for lower electronic states, in the DFT code (204 atoms): 1,567 s on 16 vCPUs (AMD EPYC 9755).", "r²SCAN relaxations of forms, paths and saddles in the DFT code, 35 runs (82 atoms): 63 to 4,019 s each on 8 vCPUs (AMD EPYC, AMD EPYC 9755, Intel Xeon).", "r²SCAN relaxations of forms, paths and saddles in the DFT code, 3 runs (82 atoms): 1,279 to 2,006 s each on 32 vCPUs (AMD EPYC 9755).", "r²SCAN single point, with a search for lower electronic states, in the DFT code, 6 runs (81 to 82 atoms): 327 to 573 s each on 8 vCPUs (AMD EPYC, Intel Xeon).", "PBEsol single point, with a search for lower electronic states, in the DFT code, 4 runs (81 to 82 atoms): 200 to 253 s each on 8 vCPUs (AMD EPYC, Intel Xeon).", "RPBE single point, with a search for lower electronic states, in the DFT code, 4 runs (81 to 82 atoms): 152 to 261 s each on 8 vCPUs (AMD EPYC, Intel Xeon).", "r²SCAN relaxation (82 atoms): 105 s on 8 vCPUs (AMD EPYC).", "rev-vdW-DF2 stresses of the perfect crystal, for its lattice, in the DFT code (3 atoms): 36 s on 16 vCPUs (Intel Xeon).", "rev-vdW-DF2 single point, with a search for lower electronic states, in the DFT code, 2 runs (81 to 82 atoms): 183 to 313 s each on 8 vCPUs (AMD EPYC, Intel Xeon).", "r²SCAN relaxation (433 atoms): 20 s on one H100.", "rev-vdW-DF2 single point, with a search for lower electronic states, in the DFT code, 2 runs (432 to 433 atoms): 29 to 45 s each on one H100."]}